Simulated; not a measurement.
{"series": "added HCl (2/3 for each (1×1) cell), on bare (110) faces of the class: oxide", "what_changes": "the material, and with it the slab's cell and thickness", "about": "These values are gathered from the members' own records, and the series may have further members that aren't given here. A pair of members is compared in the methods that have both. The methods disagree on it if two put it in opposite orders, each by more than any stated margin, and it's otherwise too close to tell if one is within that margin. Signs are counted likewise. A percentage is null where the mean size is within the margin. Agreement between methods doesn't show that they're right.", "quantities": [{"quantity": "the mean energy of HCl(g) → HCl(surface, split or whole), in eV", "methods_and_checks": ["r²SCAN+rVV10, on the lowest structures that a search on learned potentials and DFT's relaxations found. A mean or a change counts from the starting surface. RPBE, rev-vdW-DF2 and HSE06 are single points on the r²SCAN+rVV10 structures and lattice, and of those only rev-vdW-DF2 has dispersion. The cell keeps the untreated lattice, so a modified layer can be strained. Energies have no zero-point, thermal or spin–orbit terms, and none is a barrier. These values haven't been checked against measurements."], "members": [{"member": "bare rutile GeO₂(110), at 3.7 per nm²", "note": "The added atoms lie on the surface, and break none of its back bonds. Still whole: 0 of the 4 HCl.", "r²SCAN+rVV10": -1.62, "RPBE": -0.68, "rev-vdW-DF2": -1.37, "HSE06": -1.27}, {"member": "bare rutile SnO₂(110), at 3.1 per nm²", "note": "The added atoms lie on the surface, and break none of its back bonds. Still whole: 0 of the 4 HCl.", "r²SCAN+rVV10": -2.35, "RPBE": -1.4, "rev-vdW-DF2": -2.0, "HSE06": -2.02}, {"member": "bare rutile TiO₂(110), at 3.5 per nm²", "note": "Back bonds broken in the cell: 3. Added atoms that lie beneath a neighbour, other than H on N, O or a halogen: 0. Still whole: 0 of the 4 HCl. New bonds among the surface's own atoms: 1 Ti–O. A structure with no broken back bond, and no added atom beneath a neighbour, is within 0.01 eV for each added atom, which is too near to rank. Formed, and still on the surface: 1 H₂O (1 bonded to an atom of the surface).", "r²SCAN+rVV10": -1.34, "RPBE": -0.48, "rev-vdW-DF2": -1.15, "HSE06": -1.0}], "agreement": {"margin": 0.03, "all methods": {"on_each_member's_sign": {"agree": 3, "disagree": 0}, "on_each_pair's_order": {"agree": 3, "disagree": 0}}, "RPBE against r²SCAN+rVV10": {"on_each_member's_sign": {"agree": 3, "disagree": 0}, "on_each_pair's_order": {"agree": 3, "disagree": 0}, "mean_difference": 0.917, "mean_absolute_difference_as_percent_of_the_mean_size": 51.8, "mean_absolute_difference_in_changes_between_members_as_percent_of_their_mean_size": 8.9}, "rev-vdW-DF2 against r²SCAN+rVV10": {"on_each_member's_sign": {"agree": 3, "disagree": 0}, "on_each_pair's_order": {"agree": 3, "disagree": 0}, "mean_difference": 0.263, "mean_absolute_difference_as_percent_of_the_mean_size": 14.9, "mean_absolute_difference_in_changes_between_members_as_percent_of_their_mean_size": 15.8}, "HSE06 against r²SCAN+rVV10": {"on_each_member's_sign": {"agree": 3, "disagree": 0}, "on_each_pair's_order": {"agree": 3, "disagree": 0}, "mean_difference": 0.34, "mean_absolute_difference_as_percent_of_the_mean_size": 19.2, "mean_absolute_difference_in_changes_between_members_as_percent_of_their_mean_size": 2.0}}}, {"quantity": "the rise of the vacuum level over the slab's inside, in eV", "methods_and_checks": [{"for": ["bare rutile GeO₂(110), at 3.7 per nm²", "bare rutile SnO₂(110), at 3.1 per nm²"], "about": "r²SCAN+rVV10, on the lowest structures that a search on learned potentials and DFT's relaxations found. A mean or a change counts from the starting surface. RPBE, rev-vdW-DF2 and HSE06 are single points on the r²SCAN+rVV10 structures and lattice, and of those only rev-vdW-DF2 has dispersion. The cell keeps the untreated lattice, so a modified layer can be strained. Energies have no zero-point, thermal or spin–orbit terms, and none is a barrier. These values haven't been checked against measurements."}, {"for": ["bare rutile TiO₂(110), at 3.5 per nm²"], "about": "r²SCAN+rVV10, on the lowest structures that a search on learned potentials and DFT's relaxations found. A mean or a change counts from the starting surface. RPBE, rev-vdW-DF2 and HSE06 are single points on the r²SCAN+rVV10 structures and lattice, and of those only rev-vdW-DF2 has dispersion. The cell keeps the untreated lattice, so a modified layer can be strained. Energies have no zero-point, thermal or spin–orbit terms, and none is a barrier. These values haven't been checked against measurements. A rebuilt layer's shift of levels depends on the structure that its search ended in, which all the methods share. In 76 such layers a second search moved it by a mean 22% (0.24 eV) in r²SCAN+rVV10, and by up to 2 eV, with a change of sign. It moved 78 plain overlayers' shifts by a mean 4%, and seven of those by 0.05 to 0.5 eV."}], "members": [{"member": "bare rutile GeO₂(110), at 3.7 per nm²", "r²SCAN+rVV10": -0.26, "RPBE": -0.17, "rev-vdW-DF2": -0.26, "HSE06": -0.27}, {"member": "bare rutile SnO₂(110), at 3.1 per nm²", "r²SCAN+rVV10": 0.01, "RPBE": 0.1, "rev-vdW-DF2": 0.01, "HSE06": -0.02}, {"member": "bare rutile TiO₂(110), at 3.5 per nm²", "r²SCAN+rVV10": 0.48, "RPBE": 0.54, "rev-vdW-DF2": 0.42, "HSE06": 0.49}], "agreement": {"margin": 0.03, "all methods": {"on_each_member's_sign": {"agree": 2, "disagree": 0, "too_close_to_tell": 1}, "on_each_pair's_order": {"agree": 3, "disagree": 0}}, "RPBE against r²SCAN+rVV10": {"on_each_member's_sign": {"agree": 2, "disagree": 0, "too_close_to_tell": 1}, "on_each_pair's_order": {"agree": 3, "disagree": 0}, "mean_difference": 0.08, "mean_absolute_difference_as_percent_of_the_mean_size": 32.0, "mean_absolute_difference_in_changes_between_members_as_percent_of_their_mean_size": 4.1}, "rev-vdW-DF2 against r²SCAN+rVV10": {"on_each_member's_sign": {"agree": 2, "disagree": 0, "too_close_to_tell": 1}, "on_each_pair's_order": {"agree": 3, "disagree": 0}, "mean_difference": -0.02, "mean_absolute_difference_as_percent_of_the_mean_size": 8.0, "mean_absolute_difference_in_changes_between_members_as_percent_of_their_mean_size": 8.1}, "HSE06 against r²SCAN+rVV10": {"on_each_member's_sign": {"agree": 2, "disagree": 0, "too_close_to_tell": 1}, "on_each_pair's_order": {"agree": 3, "disagree": 0}, "mean_difference": -0.01, "mean_absolute_difference_as_percent_of_the_mean_size": 6.7, "mean_absolute_difference_in_changes_between_members_as_percent_of_their_mean_size": 5.4}}}]}